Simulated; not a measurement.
{"material": "Fm-3m HfN(100) on Pnma BaSi₂O₅(100)", "family": "metals on semiconductors and insulators", "design": {"substrate": "BaSi2O5", "film": "HfN", "fit": 1}, "method": "One abrupt interface between two stoichiometric slabs in vacuum, at 0 K, with the film strained to the substrate. Indices are on the axes of each space group's standard setting. Each crystal was relaxed beforehand in r²SCAN+rVV10 in VASP. The learned potential PET-MAD ranked its faces and endings, and with D3 chose the arrangement, and but for magnetic metals and some other magnets set the film's thinning and inner displacements and each slab's far face, which DFT holds as they are. r²SCAN+rVV10 in our DFT code (PAW, 480 eV, dipole correction) relaxed up to 6 Å on each side of the interface, and the same atoms of each slab alone, for up to three pairs of endings. The values are those of the pair with the highest work of separation less the cost of its two cuts, which is the potential's less what the bare slabs gain in DFT. Band edges are those of the unstrained bulk crystals in HSE06, plus any spin–orbit shift from r²SCAN in VASP, lined up by the atoms' potentials in each slab's middle, and followed to the interface along any field there.", "check_against_measurements": {"summary": "The barriers were compared with published measurements on 249 pairs, whatever face was measured and with a pair's two barriers related by its measured gap, and were 0.45 eV off for electrons and 0.53 for holes (root mean square), with the largest misses on wide gaps. Their differences between two substrates under one metal beat predicting none, though for electrons only narrowly without the gaps of over 5 eV, but those between two metals on one substrate didn't: they were 0.44 eV off against 0.38, though 70% of those measured at 0.2 eV or more had the right sign. The works were compared with those of 62 pairs, mostly from liquid drops on ceramics or glass and then raised by 28% (the median by which the solid metals' calculated surface energies exceed their liquids' measured surface tensions), and were 0.76 J/m² too high on average, most of all on nitrides, SiC and diamond, and their differences were worse than predicting none (1.04 against 0.54 J/m²). The dipole is unchecked. Where two metals' barriers were calculated to differ by 0.65 eV or more, the measured difference was typically a third of that, so a ranking of metals is the calculation's, and may not hold in real contacts. The 25 electron barriers that were calculated at 0.6 eV or less, with 1.5 eV or more for holes, were 0.5 eV too low on average. About a fifth of the library was added after this comparison: most of its magnets, ordered alloys and semimetals, every crystal of over 24 atoms, and those with Pr, Nd or a noble gas. Eleven electron barriers with those metals, seven of them Cr's, were then 0.77 eV off, or 0.43 without Cr on BN, which was 2.2 eV too low. Three more were stopped unfinished.", "properties": {"electron barrier": {"bar": "missed, with an error in a change of substrate of 0.63 eV, against a bar of 0.40 and 1.31 for predicting no change", "least_change_taken_as_resolved": "0.65 eV"}, "hole barrier": {"bar": "missed, with an error in a change of substrate of 0.80 eV, against a bar of 0.40 and 1.71 for predicting no change", "least_change_taken_as_resolved": "0.8 eV"}}, "failed": {"a barrier's change between two metals on one substrate": "an error of 0.44 eV, against a bar of 0.40 and 0.38 for predicting no change", "work of separation": "an error in a change of 1.04 J/m², against a bar of 0.45 and 0.54 for predicting no change"}}, "known_limit": "Against measurements of liquid metals on crystals with a gap, this method's works of separation did worse than predicting no change. They are those of ideal, clean faces, and can be many times the measured ones, above all on diamond, SiC and nitrides.", "warnings": ["Only those faces of BaSi₂O₅ that have small cells were tried, so it may have one of lower energy.", "Nothing tests how far the two crystals would react in time, or whether this interface could be grown. Other faces, endings or oxygen contents can give very different values."], "caution": "Some of these results are doubtful; see the notes after them.", "substrate": {"formula": "BaSi2O5", "space_group": "Pnma", "lattice_lengths_A": [13.518, 7.658, 4.581], "face": "(100)", "cells_in_the_ending": 1, "outer_planes_before_relaxing": "Ba, O₂ at 0.6 Å, Si₂O at 1.8 Å, O₂ at 2.4 Å", "on_the_relaxed_bare_face": "each element's outermost atom lies at a depth of 0.0 Å for Ba, 0.3 Å for O and 1.6 Å for Si", "hse06_gap_eV": 6.68, "r2scan_rvv10_gap_without_spin_orbit_coupling_eV": 5.45, "spin_orbit_coupling_included": true, "bare_ionisation_energy_eV": 6.08, "bare_electron_affinity_eV": -0.6}, "film": {"formula": "HfN", "space_group": "Fm-3m", "lattice_lengths_A": [4.514, 4.514, 4.514], "face": "(100)", "cells_in_the_ending": 1, "outer_planes_before_relaxing": "HfN, HfN at 2.3 Å", "on_the_relaxed_bare_face": "each element's outermost atom lies at a depth of 0.0 Å for N and 0.2 Å for Hf", "note": "The lattice lengths are the unstrained crystal's, and the bare levels the strained film's.", "bare_work_function_eV": 2.2}, "fit": "10 cells of HfN(100) on 3 of BaSi₂O₅(100), with [001] along [001], in 105.2 Å² and 264 atoms; the film is strained by +1.8% and +1.5% in the plane and −0.3% along its normal", "values": {"electron_barrier_eV": 0.28, "hole_barrier_eV": 6.4, "work_of_separation_J_per_m2": 0.4, "shortest_distance_across_A": 2.41, "interface_dipole_eV": 2.52}, "standard_errors": {"electron_barrier_eV": 0.09, "hole_barrier_eV": 0.09, "interface_dipole_eV": 0.09}, "definitions": {"electron_barrier_eV": "The substrate's conduction edge less the Fermi level.", "hole_barrier_eV": "The Fermi level less the substrate's valence edge.", "work_of_separation_J_per_m2": "The energy to part the interface into two relaxed slabs, with the film still strained.", "shortest_distance_across_A": "The shortest distance between an atom of the substrate and one of the film.", "interface_dipole_eV": "How far joining raises the film's levels against the substrate's, from where a common vacuum level puts them.", "standard_errors": "Rough allowances for tied endings, a field in a slab, charge in r²SCAN's bands or a semimetal's gap on the k-mesh. They aren't statistical, and leave out the method's own error."}, "search": ["the learned potential PET-MAD, with D3's dispersion, relaxed 32 placings, and has a work of separation of 0.63 J/m² for this one", "BaSi₂O₅ ends, before relaxing and in one cell of its face, in Ba, O₂ at 0.6 Å, Si₂O at 1.8 Å, O₂ at 2.4 Å", "HfN ends, before relaxing and in one cell of its face, in HfN, HfN at 2.3 Å"], "other_endings": [], "bonding": "shortest distance across 2.41 Å (Hf–O, the film's atom first); contacts within 1.17 times their covalent radii and 0.7 Å of both atoms' shortest: Hf–O 3.8 per nm² at 2.41–2.57 Å, N–Ba 2.9 per nm² at 2.83–3.24 Å, Hf–Ba 2.9 per nm² at 2.93–3.30 Å", "structure": {"cell_A": [[4.581, 0.0, 0.0], [0.0, 22.974, 0.0], [0.0, 0.0, 46.08]], "symbols": "Ba O O O Si Si O O O O Si Si O O O Ba Ba O O O Si Si O O O O Si Si O O O Ba Ba O O O Si Si O O O O Si Si O O O Ba Ba O O O Si Si O O O O Si Si O O O Ba Ba O O O Si Si O O O O Si Si O O O Ba Ba O O O Si Si O O O O Si Si O O O Ba Ba O O O Si Si O O O O Si Si O O O Ba Ba O O O Si Si O O O O Si Si O O O Ba Ba O O O Si Si O O O O Si Si O O O Ba Hf N Hf N Hf N Hf N Hf N Hf N Hf N Hf N Hf N Hf N Hf N Hf N Hf N Hf N Hf N Hf N Hf N Hf N Hf N Hf N Hf N Hf N Hf N Hf N Hf N Hf N Hf N Hf N Hf N Hf N Hf N Hf N Hf N Hf N Hf N Hf N Hf N Hf N Hf N Hf N Hf N Hf N Hf N Hf N Hf N Hf N Hf N Hf N Hf N Hf N Hf N Hf N Hf N Hf N Hf N Hf N Hf N Hf N Hf N Hf N", "substrate_atoms": 144, "positions_from_the_learned_potential_A": [[3.26, 1.92, 6.8], [1.18, 3.42, 7.14], [1.18, 0.41, 7.14], [0.2, 5.74, 8.12], [0.65, 7.28, 8.4], [0.65, 4.21, 8.4], [3.88, 3.43, 8.92], [3.88, 0.41, 8.93], [1.59, 4.27, 9.75], [1.59, 7.21, 9.75], [2.92, 0.36, 10.25], [2.92, 3.47, 10.25], [2.48, 1.92, 10.53], [3.5, 4.11, 11.57], [3.5, 7.38, 11.57], [1.0, 5.74, 12.14], [3.58, 1.91, 13.32], [1.08, 3.55, 13.89], [1.08, 0.28, 13.89], [2.15, 5.74, 14.91], [1.67, 7.29, 15.2], [1.67, 4.2, 15.2], [2.99, 3.38, 15.7], [2.99, 0.45, 15.7], [0.7, 4.28, 16.52], [0.7, 7.21, 16.52], [3.96, 0.37, 17.01], [3.96, 3.46, 17.01], [4.44, 1.91, 17.31], [3.37, 4.11, 18.33], [3.37, 7.38, 18.33], [1.29, 5.74, 18.9], [3.29, 1.91, 20.07], [1.23, 3.76, 20.93], [1.12, 0.53, 21.04], [0.28, 5.75, 22.55], [0.75, 7.33, 22.36], [0.74, 4.16, 22.36], [4.07, 3.25, 22.89], [0.21, 0.18, 23.62], [1.78, 4.01, 23.65], [1.79, 7.47, 23.64], [3.31, 0.14, 24.29], [3.08, 3.17, 24.19], [2.68, 1.62, 24.4], [3.54, 3.83, 25.58], [3.54, 7.66, 25.58], [0.82, 5.74, 25.37], [3.26, 9.57, 6.8], [1.18, 11.08, 7.14], [1.18, 8.07, 7.14], [0.2, 13.4, 8.12], [0.65, 14.93, 8.4], [0.65, 11.87, 8.4], [3.88, 11.09, 8.92], [3.88, 8.06, 8.93], [1.59, 11.93, 9.75], [1.59, 14.87, 9.75], [2.92, 8.02, 10.25], [2.92, 11.13, 10.25], [2.48, 9.57, 10.53], [3.5, 11.76, 11.57], [3.5, 15.04, 11.57], [1.0, 13.4, 12.14], [3.58, 9.57, 13.32], [1.08, 11.21, 13.89], [1.08, 7.94, 13.89], [2.15, 13.4, 14.91], [1.67, 14.94, 15.2], [1.67, 11.86, 15.2], [2.99, 11.03, 15.7], [2.99, 8.11, 15.7], [0.7, 11.94, 16.52], [0.7, 14.86, 16.52], [3.96, 8.03, 17.01], [3.96, 11.11, 17.01], [4.44, 9.57, 17.31], [3.37, 11.76, 18.33], [3.37, 15.04, 18.33], [1.29, 13.4, 18.9], [3.29, 9.57, 20.07], [1.15, 10.97, 21.03], [1.24, 7.73, 20.93], [0.55, 13.38, 21.96], [0.64, 15.03, 21.9], [1.07, 11.88, 22.32], [0.2, 11.29, 23.6], [4.08, 8.25, 22.9], [2.45, 12.17, 23.16], [1.41, 15.53, 23.25], [3.08, 8.32, 24.2], [3.31, 11.35, 24.29], [2.67, 9.86, 24.39], [3.35, 12.1, 25.7], [3.4, 14.67, 24.7], [1.05, 13.62, 25.16], [3.26, 17.23, 6.8], [1.18, 18.74, 7.14], [1.18, 15.72, 7.14], [0.2, 21.06, 8.12], [0.65, 22.59, 8.4], [0.65, 19.53, 8.4], [3.88, 18.74, 8.92], [3.88, 15.72, 8.93], [1.59, 19.59, 9.75], [1.59, 22.53, 9.75], [2.92, 15.68, 10.25], [2.92, 18.79, 10.25], [2.48, 17.23, 10.53], [3.5, 19.42, 11.57], [3.5, 22.7, 11.57], [1.0, 21.06, 12.14], [3.58, 17.23, 13.32], [1.08, 18.87, 13.89], [1.08, 15.59, 13.89], [2.15, 21.06, 14.91], [1.67, 22.6, 15.2], [1.67, 19.52, 15.2], [2.99, 18.69, 15.7], [2.99, 15.77, 15.7], [0.7, 19.6, 16.52], [0.7, 22.52, 16.52], [3.96, 15.69, 17.01], [3.96, 18.77, 17.01], [4.44, 17.23, 17.31], [3.37, 19.42, 18.33], [3.37, 22.7, 18.33], [1.29, 21.06, 18.9], [3.29, 17.23, 20.07], [1.16, 18.9, 20.52], [1.16, 15.56, 20.52], [0.56, 21.08, 21.96], [1.07, 22.59, 22.32], [0.64, 19.44, 21.89], [3.71, 18.88, 22.17], [3.71, 15.58, 22.18], [1.41, 18.93, 23.25], [2.47, 22.31, 23.14], [2.99, 15.74, 23.64], [2.99, 18.72, 23.63], [3.2, 17.23, 24.21], [3.4, 19.79, 24.69], [3.34, 22.36, 25.7], [1.05, 20.84, 25.16], [3.47, 1.15, 39.1], [1.18, 1.15, 39.28], [1.18, 1.15, 36.95], [3.47, 1.15, 36.98], [3.47, 1.15, 34.71], [1.18, 1.15, 34.71], [1.18, 1.15, 32.45], [3.47, 1.16, 32.49], [3.46, 1.18, 30.22], [1.17, 1.16, 30.19], [1.18, 1.21, 28.08], [3.47, 1.22, 27.95], [3.47, 5.75, 39.1], [1.18, 5.75, 39.28], [1.18, 5.75, 36.95], [3.47, 5.75, 36.98], [3.47, 5.75, 34.71], [1.18, 5.75, 34.71], [1.18, 5.75, 32.48], [3.47, 5.75, 32.5], [3.49, 5.74, 30.26], [1.2, 5.74, 30.3], [1.22, 5.74, 28.26], [3.51, 5.74, 27.97], [1.18, 3.45, 39.1], [3.47, 3.45, 39.28], [3.47, 3.45, 36.95], [1.18, 3.45, 36.98], [1.18, 3.45, 34.71], [3.47, 3.45, 34.71], [3.47, 3.44, 32.46], [1.18, 3.45, 32.49], [1.19, 3.44, 30.23], [3.48, 3.46, 30.14], [3.48, 3.49, 27.88], [1.2, 3.49, 27.91], [3.47, 10.34, 39.1], [1.18, 10.34, 39.28], [1.18, 10.34, 36.95], [3.47, 10.34, 36.98], [3.47, 10.34, 34.71], [1.18, 10.34, 34.71], [1.18, 10.34, 32.45], [3.47, 10.34, 32.49], [3.46, 10.31, 30.22], [1.17, 10.32, 30.19], [1.18, 10.28, 28.08], [3.47, 10.27, 27.95], [1.18, 8.04, 39.1], [3.47, 8.04, 39.28], [3.47, 8.04, 36.95], [1.18, 8.04, 36.98], [1.18, 8.04, 34.71], [3.47, 8.04, 34.71], [3.47, 8.05, 32.46], [1.18, 8.04, 32.49], [1.19, 8.05, 30.23], [3.48, 8.03, 30.14], [3.48, 8.0, 27.88], [1.2, 8.0, 27.9], [3.47, 14.94, 39.1], [1.18, 14.94, 39.28], [1.18, 14.94, 36.95], [3.47, 14.94, 36.98], [3.47, 14.94, 34.71], [1.18, 14.94, 34.71], [1.17, 14.92, 32.46], [3.46, 14.93, 32.49], [3.46, 14.89, 30.23], [1.17, 14.92, 30.23], [1.17, 14.99, 28.16], [3.46, 14.92, 27.94], [1.18, 12.64, 39.1], [3.47, 12.64, 39.28], [3.47, 12.64, 36.95], [1.18, 12.64, 36.98], [1.18, 12.64, 34.71], [3.47, 12.64, 34.71], [3.46, 12.63, 32.45], [1.17, 12.63, 32.48], [1.17, 12.6, 30.2], [3.46, 12.61, 30.14], [3.44, 12.53, 27.89], [1.15, 12.6, 27.9], [3.47, 19.53, 39.1], [1.18, 19.53, 39.28], [1.18, 19.53, 36.95], [3.47, 19.53, 36.98], [3.47, 19.53, 34.71], [1.18, 19.53, 34.71], [1.17, 19.55, 32.46], [3.46, 19.54, 32.49], [3.46, 19.57, 30.23], [1.17, 19.54, 30.23], [1.17, 19.47, 28.16], [3.46, 19.54, 27.94], [1.18, 17.23, 39.1], [3.47, 17.23, 39.28], [3.47, 17.23, 36.95], [1.18, 17.23, 36.98], [1.18, 17.23, 34.71], [3.47, 17.23, 34.71], [3.46, 17.23, 32.46], [1.17, 17.23, 32.5], [1.17, 17.23, 30.26], [3.46, 17.23, 30.21], [3.46, 17.23, 28.09], [1.17, 17.23, 27.93], [1.18, 21.83, 39.1], [3.47, 21.83, 39.28], [3.47, 21.83, 36.95], [1.18, 21.83, 36.98], [1.18, 21.83, 34.71], [3.47, 21.83, 34.71], [3.46, 21.84, 32.45], [1.17, 21.83, 32.48], [1.17, 21.86, 30.2], [3.46, 21.85, 30.14], [3.43, 21.93, 27.89], [1.15, 21.86, 27.9]], "relaxed_positions_A": [[3.26, 1.92, 6.8], [1.18, 3.42, 7.14], [1.18, 0.41, 7.14], [0.2, 5.74, 8.12], [0.65, 7.28, 8.4], [0.65, 4.21, 8.4], [3.88, 3.43, 8.92], [3.88, 0.41, 8.93], [1.59, 4.27, 9.75], [1.59, 7.21, 9.75], [2.92, 0.36, 10.25], [2.92, 3.47, 10.25], [2.48, 1.92, 10.53], [3.5, 4.11, 11.57], [3.5, 7.38, 11.57], [1.0, 5.74, 12.14], [3.58, 1.91, 13.32], [1.08, 3.55, 13.89], [1.08, 0.28, 13.89], [2.15, 5.74, 14.91], [1.67, 7.29, 15.2], [1.67, 4.2, 15.2], [2.99, 3.38, 15.7], [2.99, 0.45, 15.7], [0.7, 4.28, 16.52], [0.7, 7.21, 16.52], [3.96, 0.37, 17.01], [3.96, 3.46, 17.01], [4.44, 1.91, 17.31], [3.37, 4.11, 18.33], [3.37, 7.38, 18.33], [1.29, 5.74, 18.9], [3.29, 1.91, 20.07], [1.23, 3.73, 20.76], [1.15, 0.49, 20.88], [0.24, 5.74, 22.27], [0.73, 7.33, 22.19], [0.73, 4.16, 22.19], [4.04, 3.25, 22.69], [0.17, 0.24, 23.42], [1.77, 4.05, 23.46], [1.77, 7.43, 23.46], [3.3, 0.18, 24.15], [3.07, 3.21, 24.02], [2.65, 1.66, 24.2], [3.54, 3.9, 25.38], [3.54, 7.59, 25.38], [0.84, 5.74, 25.3], [3.26, 9.57, 6.8], [1.18, 11.08, 7.14], [1.18, 8.07, 7.14], [0.2, 13.4, 8.12], [0.65, 14.93, 8.4], [0.65, 11.87, 8.4], [3.88, 11.09, 8.92], [3.88, 8.06, 8.93], [1.59, 11.93, 9.75], [1.59, 14.87, 9.75], [2.92, 8.02, 10.25], [2.92, 11.13, 10.25], [2.48, 9.57, 10.53], [3.5, 11.76, 11.57], [3.5, 15.04, 11.57], [1.0, 13.4, 12.14], [3.58, 9.57, 13.32], [1.08, 11.21, 13.89], [1.08, 7.94, 13.89], [2.15, 13.4, 14.91], [1.67, 14.94, 15.2], [1.67, 11.86, 15.2], [2.99, 11.03, 15.7], [2.99, 8.11, 15.7], [0.7, 11.94, 16.52], [0.7, 14.86, 16.52], [3.96, 8.03, 17.01], [3.96, 11.11, 17.01], [4.44, 9.57, 17.31], [3.37, 11.76, 18.33], [3.37, 15.04, 18.33], [1.29, 13.4, 18.9], [3.29, 9.57, 20.07], [1.15, 11.0, 20.88], [1.23, 7.76, 20.76], [0.54, 13.37, 21.79], [0.63, 15.01, 21.85], [1.06, 11.87, 22.2], [0.17, 11.25, 23.42], [4.05, 8.24, 22.69], [2.44, 12.16, 23.03], [1.4, 15.47, 23.2], [3.07, 8.27, 24.03], [3.3, 11.31, 24.15], [2.65, 9.82, 24.2], [3.35, 12.03, 25.57], [3.41, 14.67, 24.68], [1.04, 13.53, 25.18], [3.26, 17.23, 6.8], [1.18, 18.74, 7.14], [1.18, 15.72, 7.14], [0.2, 21.06, 8.12], [0.65, 22.59, 8.4], [0.65, 19.53, 8.4], [3.88, 18.74, 8.92], [3.88, 15.72, 8.93], [1.59, 19.59, 9.75], [1.59, 22.53, 9.75], [2.92, 15.68, 10.25], [2.92, 18.79, 10.25], [2.48, 17.23, 10.53], [3.5, 19.42, 11.57], [3.5, 22.7, 11.57], [1.0, 21.06, 12.14], [3.58, 17.23, 13.32], [1.08, 18.87, 13.89], [1.08, 15.59, 13.89], [2.15, 21.06, 14.91], [1.67, 22.6, 15.2], [1.67, 19.52, 15.2], [2.99, 18.69, 15.7], [2.99, 15.77, 15.7], [0.7, 19.6, 16.52], [0.7, 22.52, 16.52], [3.96, 15.69, 17.01], [3.96, 18.77, 17.01], [4.44, 17.23, 17.31], [3.37, 19.42, 18.33], [3.37, 22.7, 18.33], [1.29, 21.06, 18.9], [3.29, 17.23, 20.07], [1.14, 18.88, 20.47], [1.14, 15.58, 20.47], [0.54, 21.09, 21.79], [1.06, 22.59, 22.2], [0.63, 19.45, 21.85], [3.7, 18.91, 22.13], [3.7, 15.56, 22.13], [1.4, 18.99, 23.2], [2.44, 22.3, 23.02], [2.98, 15.71, 23.6], [2.98, 18.75, 23.6], [3.15, 17.23, 24.11], [3.41, 19.79, 24.68], [3.35, 22.43, 25.57], [1.04, 20.93, 25.18], [3.48, 1.15, 39.04], [1.19, 1.15, 39.22], [1.19, 1.15, 36.89], [3.48, 1.15, 36.91], [3.48, 1.15, 34.65], [1.19, 1.15, 34.65], [1.19, 1.16, 32.36], [3.48, 1.14, 32.46], [3.48, 1.18, 30.21], [1.19, 1.16, 30.11], [1.19, 1.21, 28.03], [3.48, 1.21, 27.92], [3.48, 5.74, 39.04], [1.19, 5.74, 39.22], [1.19, 5.74, 36.89], [3.48, 5.74, 36.91], [3.48, 5.74, 34.65], [1.19, 5.74, 34.65], [1.19, 5.74, 32.4], [3.48, 5.74, 32.47], [3.5, 5.74, 30.23], [1.21, 5.74, 30.25], [1.23, 5.74, 28.21], [3.52, 5.74, 27.92], [1.19, 3.45, 39.04], [3.48, 3.45, 39.22], [3.48, 3.45, 36.89], [1.19, 3.45, 36.91], [1.19, 3.45, 34.65], [3.48, 3.45, 34.65], [3.48, 3.43, 32.37], [1.19, 3.46, 32.46], [1.2, 3.45, 30.21], [3.49, 3.46, 30.09], [3.49, 3.47, 27.91], [1.2, 3.49, 27.86], [3.48, 10.34, 39.04], [1.19, 10.34, 39.22], [1.19, 10.34, 36.89], [3.48, 10.34, 36.91], [3.48, 10.34, 34.65], [1.19, 10.34, 34.65], [1.19, 10.33, 32.36], [3.48, 10.34, 32.46], [3.48, 10.31, 30.21], [1.19, 10.33, 30.11], [1.19, 10.27, 28.03], [3.48, 10.28, 27.92], [1.19, 8.04, 39.04], [3.48, 8.04, 39.22], [3.48, 8.04, 36.89], [1.19, 8.04, 36.91], [1.19, 8.04, 34.65], [3.48, 8.04, 34.65], [3.48, 8.05, 32.37], [1.19, 8.03, 32.46], [1.2, 8.04, 30.21], [3.49, 8.03, 30.09], [3.49, 8.02, 27.91], [1.2, 8.0, 27.86], [3.48, 14.93, 39.04], [1.19, 14.93, 39.22], [1.19, 14.93, 36.89], [3.48, 14.93, 36.91], [3.48, 14.93, 34.65], [1.19, 14.93, 34.65], [1.18, 14.92, 32.38], [3.47, 14.93, 32.46], [3.47, 14.88, 30.22], [1.18, 14.92, 30.18], [1.19, 15.0, 28.12], [3.48, 14.93, 27.9], [1.19, 12.64, 39.04], [3.48, 12.64, 39.22], [3.48, 12.64, 36.89], [1.19, 12.64, 36.91], [1.19, 12.64, 34.65], [3.48, 12.64, 34.65], [3.47, 12.62, 32.36], [1.18, 12.62, 32.45], [1.18, 12.62, 30.18], [3.47, 12.6, 30.09], [3.45, 12.54, 27.92], [1.16, 12.61, 27.85], [3.48, 19.53, 39.04], [1.19, 19.53, 39.22], [1.19, 19.53, 36.89], [3.48, 19.53, 36.91], [3.48, 19.53, 34.65], [1.19, 19.53, 34.65], [1.18, 19.54, 32.38], [3.47, 19.53, 32.46], [3.47, 19.58, 30.22], [1.18, 19.54, 30.18], [1.19, 19.46, 28.12], [3.48, 19.53, 27.9], [1.19, 17.23, 39.04], [3.48, 17.23, 39.22], [3.48, 17.23, 36.89], [1.19, 17.23, 36.91], [1.19, 17.23, 34.65], [3.48, 17.23, 34.65], [3.48, 17.23, 32.38], [1.19, 17.23, 32.47], [1.18, 17.23, 30.24], [3.48, 17.23, 30.17], [3.48, 17.23, 28.07], [1.19, 17.23, 27.9], [1.19, 21.83, 39.04], [3.48, 21.83, 39.22], [3.48, 21.83, 36.89], [1.19, 21.83, 36.91], [1.19, 21.83, 34.65], [3.48, 21.83, 34.65], [3.47, 21.84, 32.36], [1.18, 21.84, 32.45], [1.18, 21.84, 30.18], [3.47, 21.86, 30.09], [3.45, 21.92, 27.92], [1.16, 21.85, 27.85]], "largest_force_eV_per_A": 0.017}, "notes_on_the_results": {"warnings": ["The slab of BaSi₂O₅ carries a field, by which its levels are put 0.58 eV lower at the interface than in its middle. The values are less sure for that.", "The joined cell has rearranged, moving an atom of O in BaSi₂O₅ by 1.3 Å, and another search could end elsewhere."]}, "run_times": ["structure search with the learned potential PET-MAD and D3 (264 atoms): 924 s on 16 vCPUs (AMD EPYC).", "r²SCAN+rVV10 potentials and edges of a bulk crystal in our DFT code (32 atoms): 9 s on 16 vCPUs (AMD EPYC).", "HSE06 band edges of a bulk crystal in our DFT code (32 atoms): 20 s on 60 vCPUs (Intel Xeon).", "r²SCAN+rVV10 relaxation of a slab in our DFT code, 2 runs (264 atoms): 3,316 to 5,885 s each on 60 vCPUs (Intel Xeon).", "r²SCAN+rVV10 single point of a slab in our DFT code (264 atoms): 4,937 s on 60 vCPUs (Intel Xeon).", "r²SCAN+rVV10 relaxation of a slab in our DFT code, 2 runs (120 to 144 atoms): 210 to 379 s each on 16 vCPUs (Intel Xeon).", "r²SCAN+rVV10 single point of a slab in our DFT code, 2 runs (120 to 144 atoms): 214 to 374 s each on 16 vCPUs (Intel Xeon).", "r²SCAN+rVV10 relaxation of a slab in our DFT code, with no result as it stopped with an error, 4 runs: 456 to 1,196 s each on 16 vCPUs (AMD EPYC, Intel Xeon)."]}